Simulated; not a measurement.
{"title": "Electromigration through the bulk of Cu3Al: activation energies and diffusion coefficients", "crystal": {"formula": "Cu3Al", "structure": "space group Pmmn", "space group": "Pmmn (59)", "r²SCAN conventional cell's edges in Å, and its angles": [4.187, 5.139, 4.477, 90.0, 90.0, 90.0]}, "method": "Plane-wave PAW DFT in our DFT code, in a periodic cell of 128 sites, at the perfect crystal's lattice at 0 K, with no spin–orbit coupling or zero-point energy. The learned potential PET-MAD proposed the starting structures, and gives none of the values. Structures and vibrations are r²SCAN's, without spin, with 0.25 eV of Gaussian smearing and k-points about 0.26 Å⁻¹ apart. Energies are single points on an interpolated mesh that is three times as fine, extrapolated from 0.15 eV of smearing to none, each with a search for lower electronic and magnetic states at 0.38 Å⁻¹. PBEsol and RPBE take those structures, scaled to their own volumes of the crystal. The smooth cutoff's middle is 450 eV in r²SCAN and 360 eV in the others. Each energy is corrected to zero pressure, by r²SCAN's stress and bulk modulus. Saddles are from climbing-image elastic bands, and each carrier counts only the lowest routes that were found.", "lab_check": "This method missed its lab check. The main method differed from the measured values of 12 energies of vacancies' formation and migration by 12% on average; 5 elements' activation energies of self-diffusion by 3% on average; 5 elements' diffusion coefficients at high temperatures by a factor of 6.9 on average (all too low); 7 tracers' activation energies in compounds by 27% on average (5 too high); and 4 tracers' diffusion coefficients in compounds by a factor of 110 on average (all too low). Those are in Al, Co, Cu, Mo, MoSi2, Ni2Si, Ni3Al, NiAl, TiAl and W, and we found no firm value for Ru, Rh or Ir. Only the compounds' tracers were outside our limits. Compounds were taken as exactly stoichiometric, though a slight excess of one element can move their energies by more than these misses.", "our_tests": "In r²SCAN, in five or six crystals of high symmetry, cells of over twice the size moved 24 single defects' formation energies by 2% on average (0.13 eV at most), and 10 vacancies' barriers by 2% (0.08 eV). One of those cells' 9 searches for an interstitial missed its lowest form, by 0.2 eV. Denser k-points moved such energies by under 1% on average, and prefactors by up to threefold. A second search, on another potential, repeated 20 of 20 defects' barriers, and VASP's single points differed on 13 by under 1% on average (0.04 eV at most). A search can still miss a lower form or route. ", "about": "A current moves atoms by biasing their diffusion, and this gives that diffusion through the bulk, from the listed carriers alone. Their walks' count of parallel paths can be threefold off. A narrow line's surfaces and boundaries are usually faster. An activation energy is the slope of an Arrhenius plot at 300 °C, and includes the carrier's formation. An element's D is its drift speed under a unit force on its atoms, times kT. It counts only net transport. Cycles that swap like atoms add nothing to it, so a tracer can diffuse many times faster, with a lower activation energy. The faster element's drift first changes the composition, while a void needs whole formula units to leave, whose D is that with the composition kept. The divacancy has one vacancy of each element, and an antisite's vacancy is on the sites that the antisite has joined. Defects are dilute and in equilibrium, which a real film may be far from at 400 °C or less. All methods take their entropies from r²SCAN's classical harmonic vibrations, with any under 1.0 THz raised to that, and with an even thermal expansion to first order. Electrons' and spins' entropies are left out. A compound's formation energies are effective ones: the slope of the Arrhenius plot of a defect's number at 300 °C, at a fixed composition, which is about zero for the defect that holds an excess. An excess of either element is held in solution, though a real crystal may shed it as another phase. The temperatures stand for a working chip, an accelerated test and the hottest step in making its wiring, at zero pressure. The current's force isn't calculated here.", "carriers that rest as other defects, in r²SCAN": {"Al vacancy": "Cu vacancy and Cu on Al's site", "Cu antisite with a vacancy": "Cu vacancy and 2 × Cu on Al's site", "divacancy": "2 × Cu vacancy and Cu on Al's site"}, "by composition": {"stoichiometric": {"along a": {"each carrier's activation energy at its limiting saddle, eV": {"Al vacancy": {"r²SCAN": 2.47, "PBEsol": 2.57, "RPBE": 2.12}, "Cu vacancy": {"r²SCAN": 1.92, "PBEsol": 1.92, "RPBE": 1.62}, "Al antisite with a vacancy": {"r²SCAN": 2.21, "PBEsol": 2.21, "RPBE": 1.87}, "Cu antisite with a vacancy": {"r²SCAN": 2.64, "PBEsol": 2.75, "RPBE": 2.27}, "divacancy": {"r²SCAN": 3.35, "PBEsol": 3.49, "RPBE": 2.84}, "Cu interstitial": {"r²SCAN": 3.34, "PBEsol": 3.32, "RPBE": 2.91}}, "Al": {"set mainly, in r²SCAN at 300 °C, by the": "Al antisite with a vacancy", "activation energy, eV": {"r²SCAN": 2.22, "PBEsol": 2.22, "RPBE": 1.88, "spread": "0.34 eV, or 16% of their mean size"}, "r²SCAN prefactor, cm²/s": 0.04, "r²SCAN activation volume, in atoms' volumes": 0.89, "log10 of D, in cm²/s": {"100 °C": {"r²SCAN": -31.4, "PBEsol": -31.5, "RPBE": -26.8, "spread": 4.7}, "300 °C": {"r²SCAN": -21.0, "PBEsol": -21.0, "RPBE": -18.0, "spread": 3.0}, "400 °C": {"r²SCAN": -18.1, "PBEsol": -18.1, "RPBE": -15.5, "spread": 2.6}}}, "Cu": {"set mainly, in r²SCAN at 300 °C, by the": "Cu vacancy", "activation energy, eV": {"r²SCAN": 1.92, "PBEsol": 1.93, "RPBE": 1.62, "spread": "0.31 eV, or 17% of their mean size"}, "r²SCAN prefactor, cm²/s": 0.03, "r²SCAN activation volume, in atoms' volumes": 0.85, "log10 of D, in cm²/s": {"100 °C": {"r²SCAN": -27.5, "PBEsol": -27.5, "RPBE": -23.3, "spread": 4.2}, "300 °C": {"r²SCAN": -18.4, "PBEsol": -18.4, "RPBE": -15.7, "spread": 2.7}, "400 °C": {"r²SCAN": -15.9, "PBEsol": -15.9, "RPBE": -13.6, "spread": 2.3}}}, "whole formula units": {"set mainly, in r²SCAN at 300 °C, by the": "Al antisite with a vacancy", "activation energy, eV": {"r²SCAN": 2.21, "PBEsol": 2.21, "RPBE": 1.87, "spread": "0.34 eV, or 16% of their mean size"}, "r²SCAN prefactor, cm²/s": 0.1, "r²SCAN activation volume, in atoms' volumes": 0.89, "log10 of D, in cm²/s": {"100 °C": {"r²SCAN": -30.8, "PBEsol": -30.9, "RPBE": -26.2, "spread": 4.7}, "300 °C": {"r²SCAN": -20.4, "PBEsol": -20.4, "RPBE": -17.4, "spread": 3.0}, "400 °C": {"r²SCAN": -17.5, "PBEsol": -17.5, "RPBE": -15.0, "spread": 2.5}}}}, "along b": {"each carrier's activation energy at its limiting saddle, eV": {"Al vacancy": {"r²SCAN": 2.47, "PBEsol": 2.57, "RPBE": 2.12}, "Cu vacancy": {"r²SCAN": 1.89, "PBEsol": 1.88, "RPBE": 1.59}, "Al antisite with a vacancy": {"r²SCAN": 2.18, "PBEsol": 2.18, "RPBE": 1.85}, "Cu antisite with a vacancy": {"r²SCAN": 2.64, "PBEsol": 2.75, "RPBE": 2.27}, "divacancy": {"r²SCAN": 3.36, "PBEsol": 3.5, "RPBE": 2.85}, "Cu interstitial": {"r²SCAN": 3.31, "PBEsol": 3.27, "RPBE": 2.88}}, "Al": {"set mainly, in r²SCAN at 300 °C, by the": "Al antisite with a vacancy", "activation energy, eV": {"r²SCAN": 2.15, "PBEsol": 2.16, "RPBE": 1.83, "spread": "0.33 eV, or 16% of their mean size"}, "r²SCAN prefactor, cm²/s": 0.03, "r²SCAN activation volume, in atoms' volumes": 0.89, "log10 of D, in cm²/s": {"100 °C": {"r²SCAN": -30.6, "PBEsol": -30.7, "RPBE": -26.3, "spread": 4.4}, "300 °C": {"r²SCAN": -20.5, "PBEsol": -20.5, "RPBE": -17.6, "spread": 2.9}, "400 °C": {"r²SCAN": -17.6, "PBEsol": -17.7, "RPBE": -15.2, "spread": 2.5}}}, "Cu": {"set mainly, in r²SCAN at 300 °C, by the": "Cu vacancy", "activation energy, eV": {"r²SCAN": 1.88, "PBEsol": 1.87, "RPBE": 1.58, "spread": "0.31 eV, or 17% of their mean size"}, "r²SCAN prefactor, cm²/s": 0.05, "r²SCAN activation volume, in atoms' volumes": 0.84, "log10 of D, in cm²/s": {"100 °C": {"r²SCAN": -26.8, "PBEsol": -26.7, "RPBE": -22.7, "spread": 4.1}, "300 °C": {"r²SCAN": -17.9, "PBEsol": -17.8, "RPBE": -15.3, "spread": 2.6}, "400 °C": {"r²SCAN": -15.4, "PBEsol": -15.4, "RPBE": -13.2, "spread": 2.2}}}, "whole formula units": {"set mainly, in r²SCAN at 300 °C, by the": "Al antisite with a vacancy", "activation energy, eV": {"r²SCAN": 2.15, "PBEsol": 2.15, "RPBE": 1.82, "spread": "0.33 eV, or 16% of their mean size"}, "r²SCAN prefactor, cm²/s": 0.1, "r²SCAN activation volume, in atoms' volumes": 0.89, "log10 of D, in cm²/s": {"100 °C": {"r²SCAN": -30.0, "PBEsol": -30.1, "RPBE": -25.7, "spread": 4.4}, "300 °C": {"r²SCAN": -19.9, "PBEsol": -19.9, "RPBE": -17.0, "spread": 2.9}, "400 °C": {"r²SCAN": -17.1, "PBEsol": -17.1, "RPBE": -14.7, "spread": 2.4}}}}, "along c": {"each carrier's activation energy at its limiting saddle, eV": {"Al vacancy": {"r²SCAN": 5.76, "PBEsol": 5.93, "RPBE": 4.91}, "Cu vacancy": {"r²SCAN": 1.95, "PBEsol": 1.99, "RPBE": 1.62}, "Al antisite with a vacancy": {"r²SCAN": 2.25, "PBEsol": 2.31, "RPBE": 1.9}, "Cu antisite with a vacancy": {"r²SCAN": 2.73, "PBEsol": 2.82, "RPBE": 2.33}, "divacancy": {"r²SCAN": 3.4, "PBEsol": 3.54, "RPBE": 2.9}, "Cu interstitial": {"r²SCAN": 3.44, "PBEsol": 3.43, "RPBE": 2.99}}, "Al": {"set mainly, in r²SCAN at 300 °C, by the": "Al antisite with a vacancy", "activation energy, eV": {"r²SCAN": 2.24, "PBEsol": 2.3, "RPBE": 1.88, "spread": "0.42 eV, or 19% of their mean size"}, "r²SCAN prefactor, cm²/s": 0.03, "r²SCAN activation volume, in atoms' volumes": 0.91, "log10 of D, in cm²/s": {"100 °C": {"r²SCAN": -31.8, "PBEsol": -32.5, "RPBE": -27.1, "spread": 5.4}, "300 °C": {"r²SCAN": -21.2, "PBEsol": -21.6, "RPBE": -18.2, "spread": 3.4}, "400 °C": {"r²SCAN": -18.3, "PBEsol": -18.6, "RPBE": -15.7, "spread": 2.9}}}, "Cu": {"set mainly, in r²SCAN at 300 °C, by the": "Cu vacancy", "activation energy, eV": {"r²SCAN": 1.95, "PBEsol": 1.99, "RPBE": 1.61, "spread": "0.38 eV, or 21% of their mean size"}, "r²SCAN prefactor, cm²/s": 0.05, "r²SCAN activation volume, in atoms' volumes": 0.87, "log10 of D, in cm²/s": {"100 °C": {"r²SCAN": -27.6, "PBEsol": -28.2, "RPBE": -23.2, "spread": 5.0}, "300 °C": {"r²SCAN": -18.4, "PBEsol": -18.8, "RPBE": -15.6, "spread": 3.2}, "400 °C": {"r²SCAN": -15.9, "PBEsol": -16.2, "RPBE": -13.5, "spread": 2.7}}}, "whole formula units": {"set mainly, in r²SCAN at 300 °C, by the": "Al antisite with a vacancy", "activation energy, eV": {"r²SCAN": 2.23, "PBEsol": 2.29, "RPBE": 1.88, "spread": "0.42 eV, or 20% of their mean size"}, "r²SCAN prefactor, cm²/s": 0.1, "r²SCAN activation volume, in atoms' volumes": 0.91, "log10 of D, in cm²/s": {"100 °C": {"r²SCAN": -31.2, "PBEsol": -31.9, "RPBE": -26.5, "spread": 5.4}, "300 °C": {"r²SCAN": -20.6, "PBEsol": -21.0, "RPBE": -17.6, "spread": 3.4}, "400 °C": {"r²SCAN": -17.7, "PBEsol": -18.0, "RPBE": -15.1, "spread": 2.9}}}}}, "0.2 at.% more Al": {"along a": {"each carrier's activation energy at its limiting saddle, eV": {"Al vacancy": {"r²SCAN": 2.74, "PBEsol": 2.86, "RPBE": 2.31}, "Cu vacancy": {"r²SCAN": 1.84, "PBEsol": 1.83, "RPBE": 1.55}, "Al antisite with a vacancy": {"r²SCAN": 1.77, "PBEsol": 1.73, "RPBE": 1.56}, "Cu antisite with a vacancy": {"r²SCAN": 3.25, "PBEsol": 3.42, "RPBE": 2.71}, "divacancy": {"r²SCAN": 3.52, "PBEsol": 3.68, "RPBE": 2.97}, "Cu interstitial": {"r²SCAN": 3.43, "PBEsol": 3.42, "RPBE": 2.97}}, "Al": {"set mainly, in r²SCAN at 300 °C, by the": "Al antisite with a vacancy", "activation energy, eV": {"r²SCAN": 1.77, "PBEsol": 1.74, "RPBE": 1.56, "spread": "0.21 eV, or 13% of their mean size"}, "r²SCAN prefactor, cm²/s": 5e-05, "r²SCAN activation volume, in atoms' volumes": 0.82, "log10 of D, in cm²/s": {"100 °C": {"r²SCAN": -28.2, "PBEsol": -27.9, "RPBE": -24.4, "spread": 3.8}, "300 °C": {"r²SCAN": -20.0, "PBEsol": -19.8, "RPBE": -17.4, "spread": 2.6}, "400 °C": {"r²SCAN": -17.6, "PBEsol": -17.4, "RPBE": -15.3, "spread": 2.3}}}, "Cu": {"set mainly, in r²SCAN at 300 °C, by the": "Cu vacancy", "activation energy, eV": {"r²SCAN": 1.83, "PBEsol": 1.83, "RPBE": 1.55, "spread": "0.28 eV, or 16% of their mean size"}, "r²SCAN prefactor, cm²/s": 0.009, "r²SCAN activation volume, in atoms' volumes": 0.83, "log10 of D, in cm²/s": {"100 °C": {"r²SCAN": -26.8, "PBEsol": -26.8, "RPBE": -22.8, "spread": 4.0}, "300 °C": {"r²SCAN": -18.2, "PBEsol": -18.2, "RPBE": -15.6, "spread": 2.6}, "400 °C": {"r²SCAN": -15.8, "PBEsol": -15.8, "RPBE": -13.5, "spread": 2.3}}}, "whole formula units": {"set mainly, in r²SCAN at 300 °C, by the": "Al antisite with a vacancy", "activation energy, eV": {"r²SCAN": 1.78, "PBEsol": 1.76, "RPBE": 1.56, "spread": "0.22 eV, or 13% of their mean size"}, "r²SCAN prefactor, cm²/s": 0.0002, "r²SCAN activation volume, in atoms' volumes": 0.82, "log10 of D, in cm²/s": {"100 °C": {"r²SCAN": -27.8, "PBEsol": -27.5, "RPBE": -23.9, "spread": 3.9}, "300 °C": {"r²SCAN": -19.4, "PBEsol": -19.2, "RPBE": -16.9, "spread": 2.5}, "400 °C": {"r²SCAN": -17.0, "PBEsol": -16.9, "RPBE": -14.7, "spread": 2.3}}}}, "along b": {"each carrier's activation energy at its limiting saddle, eV": {"Al vacancy": {"r²SCAN": 2.74, "PBEsol": 2.86, "RPBE": 2.31}, "Cu vacancy": {"r²SCAN": 1.8, "PBEsol": 1.78, "RPBE": 1.53}, "Al antisite with a vacancy": {"r²SCAN": 1.74, "PBEsol": 1.7, "RPBE": 1.53}, "Cu antisite with a vacancy": {"r²SCAN": 3.25, "PBEsol": 3.42, "RPBE": 2.71}, "divacancy": {"r²SCAN": 3.53, "PBEsol": 3.69, "RPBE": 2.98}, "Cu interstitial": {"r²SCAN": 3.4, "PBEsol": 3.37, "RPBE": 2.94}}, "Al": {"set mainly, in r²SCAN at 300 °C, by the": "Al antisite with a vacancy", "activation energy, eV": {"r²SCAN": 1.71, "PBEsol": 1.68, "RPBE": 1.51, "spread": "0.20 eV, or 12% of their mean size"}, "r²SCAN prefactor, cm²/s": 4e-05, "r²SCAN activation volume, in atoms' volumes": 0.82, "log10 of D, in cm²/s": {"100 °C": {"r²SCAN": -27.5, "PBEsol": -27.1, "RPBE": -23.9, "spread": 3.6}, "300 °C": {"r²SCAN": -19.4, "PBEsol": -19.2, "RPBE": -17.1, "spread": 2.3}, "400 °C": {"r²SCAN": -17.2, "PBEsol": -17.0, "RPBE": -15.0, "spread": 2.2}}}, "Cu": {"set mainly, in r²SCAN at 300 °C, by the": "Cu vacancy", "activation energy, eV": {"r²SCAN": 1.79, "PBEsol": 1.78, "RPBE": 1.51, "spread": "0.28 eV, or 16% of their mean size"}, "r²SCAN prefactor, cm²/s": 0.01, "r²SCAN activation volume, in atoms' volumes": 0.83, "log10 of D, in cm²/s": {"100 °C": {"r²SCAN": -26.1, "PBEsol": -25.9, "RPBE": -22.2, "spread": 3.9}, "300 °C": {"r²SCAN": -17.7, "PBEsol": -17.6, "RPBE": -15.1, "spread": 2.6}, "400 °C": {"r²SCAN": -15.3, "PBEsol": -15.2, "RPBE": -13.2, "spread": 2.1}}}, "whole formula units": {"set mainly, in r²SCAN at 300 °C, by the": "Al antisite with a vacancy", "activation energy, eV": {"r²SCAN": 1.72, "PBEsol": 1.69, "RPBE": 1.51, "spread": "0.21 eV, or 13% of their mean size"}, "r²SCAN prefactor, cm²/s": 0.0002, "r²SCAN activation volume, in atoms' volumes": 0.82, "log10 of D, in cm²/s": {"100 °C": {"r²SCAN": -27.0, "PBEsol": -26.7, "RPBE": -23.3, "spread": 3.7}, "300 °C": {"r²SCAN": -18.9, "PBEsol": -18.7, "RPBE": -16.5, "spread": 2.4}, "400 °C": {"r²SCAN": -16.6, "PBEsol": -16.5, "RPBE": -14.4, "spread": 2.2}}}}, "along c": {"each carrier's activation energy at its limiting saddle, eV": {"Al vacancy": {"r²SCAN": 6.02, "PBEsol": 6.22, "RPBE": 5.1}, "Cu vacancy": {"r²SCAN": 1.86, "PBEsol": 1.9, "RPBE": 1.56}, "Al antisite with a vacancy": {"r²SCAN": 1.81, "PBEsol": 1.83, "RPBE": 1.58}, "Cu antisite with a vacancy": {"r²SCAN": 3.34, "PBEsol": 3.49, "RPBE": 2.77}, "divacancy": {"r²SCAN": 3.58, "PBEsol": 3.73, "RPBE": 3.02}, "Cu interstitial": {"r²SCAN": 3.52, "PBEsol": 3.52, "RPBE": 3.05}}, "Al": {"set mainly, in r²SCAN at 300 °C, by the": "Al antisite with a vacancy", "activation energy, eV": {"r²SCAN": 1.8, "PBEsol": 1.82, "RPBE": 1.57, "spread": "0.25 eV, or 15% of their mean size"}, "r²SCAN prefactor, cm²/s": 4e-05, "r²SCAN activation volume, in atoms' volumes": 0.84, "log10 of D, in cm²/s": {"100 °C": {"r²SCAN": -28.6, "PBEsol": -28.9, "RPBE": -24.7, "spread": 4.2}, "300 °C": {"r²SCAN": -20.2, "PBEsol": -20.3, "RPBE": -17.6, "spread": 2.7}, "400 °C": {"r²SCAN": -17.8, "PBEsol": -17.9, "RPBE": -15.5, "spread": 2.4}}}, "Cu": {"set mainly, in r²SCAN at 300 °C, by the": "Cu vacancy", "activation energy, eV": {"r²SCAN": 1.86, "PBEsol": 1.9, "RPBE": 1.55, "spread": "0.35 eV, or 20% of their mean size"}, "r²SCAN prefactor, cm²/s": 0.01, "r²SCAN activation volume, in atoms' volumes": 0.85, "log10 of D, in cm²/s": {"100 °C": {"r²SCAN": -27.0, "PBEsol": -27.5, "RPBE": -22.7, "spread": 4.8}, "300 °C": {"r²SCAN": -18.2, "PBEsol": -18.6, "RPBE": -15.5, "spread": 3.1}, "400 °C": {"r²SCAN": -15.8, "PBEsol": -16.1, "RPBE": -13.4, "spread": 2.7}}}, "whole formula units": {"set mainly, in r²SCAN at 300 °C, by the": "Al antisite with a vacancy", "activation energy, eV": {"r²SCAN": 1.8, "PBEsol": 1.83, "RPBE": 1.57, "spread": "0.26 eV, or 15% of their mean size"}, "r²SCAN prefactor, cm²/s": 0.0002, "r²SCAN activation volume, in atoms' volumes": 0.84, "log10 of D, in cm²/s": {"100 °C": {"r²SCAN": -28.1, "PBEsol": -28.4, "RPBE": -24.1, "spread": 4.3}, "300 °C": {"r²SCAN": -19.6, "PBEsol": -19.8, "RPBE": -17.0, "spread": 2.8}, "400 °C": {"r²SCAN": -17.2, "PBEsol": -17.4, "RPBE": -14.9, "spread": 2.5}}}}}, "0.2 at.% more Cu": {"along a": {"each carrier's activation energy at its limiting saddle, eV": {"Al vacancy": {"r²SCAN": 2.21, "PBEsol": 2.29, "RPBE": 1.93}, "Cu vacancy": {"r²SCAN": 2.01, "PBEsol": 2.02, "RPBE": 1.68}, "Al antisite with a vacancy": {"r²SCAN": 2.65, "PBEsol": 2.69, "RPBE": 2.19}, "Cu antisite with a vacancy": {"r²SCAN": 2.02, "PBEsol": 2.08, "RPBE": 1.83}, "divacancy": {"r²SCAN": 3.17, "PBEsol": 3.3, "RPBE": 2.72}, "Cu interstitial": {"r²SCAN": 3.25, "PBEsol": 3.22, "RPBE": 2.84}}, "Al": {"set mainly, in r²SCAN at 300 °C, by the": "Al antisite with a vacancy", "shares in that control, as d ln D / d ln(the carrier's rate)": {"Al vacancy": 0.41, "Al antisite with a vacancy": 0.42, "Cu antisite with a vacancy": 0.17}, "activation energy, eV": {"r²SCAN": 2.37, "PBEsol": 2.54, "RPBE": 2.12, "spread": "0.42 eV, or 18% of their mean size"}, "r²SCAN prefactor, cm²/s": 0.2, "r²SCAN activation volume, in atoms' volumes": 0.93, "log10 of D, in cm²/s": {"100 °C": {"r²SCAN": -31.7, "PBEsol": -32.7, "RPBE": -27.7, "spread": 5.0}, "300 °C": {"r²SCAN": -21.6, "PBEsol": -22.1, "RPBE": -18.4, "spread": 3.7}, "400 °C": {"r²SCAN": -18.4, "PBEsol": -18.7, "RPBE": -15.7, "spread": 3.0}}}, "Cu": {"set mainly, in r²SCAN at 300 °C, by the": "Cu vacancy", "activation energy, eV": {"r²SCAN": 2.01, "PBEsol": 2.02, "RPBE": 1.68, "spread": "0.34 eV, or 18% of their mean size"}, "r²SCAN prefactor, cm²/s": 0.1, "r²SCAN activation volume, in atoms' volumes": 0.86, "log10 of D, in cm²/s": {"100 °C": {"r²SCAN": -28.1, "PBEsol": -28.2, "RPBE": -23.8, "spread": 4.4}, "300 °C": {"r²SCAN": -18.6, "PBEsol": -18.7, "RPBE": -15.8, "spread": 2.9}, "400 °C": {"r²SCAN": -16.0, "PBEsol": -16.0, "RPBE": -13.6, "spread": 2.4}}}, "whole formula units": {"set mainly, in r²SCAN at 300 °C, by the": "Al antisite with a vacancy", "shares in that control, as d ln D / d ln(the carrier's rate)": {"Al vacancy": 0.41, "Al antisite with a vacancy": 0.42, "Cu antisite with a vacancy": 0.16}, "activation energy, eV": {"r²SCAN": 2.37, "PBEsol": 2.54, "RPBE": 2.11, "spread": "0.43 eV, or 18% of their mean size"}, "r²SCAN prefactor, cm²/s": 0.6, "r²SCAN activation volume, in atoms' volumes": 0.93, "log10 of D, in cm²/s": {"100 °C": {"r²SCAN": -31.1, "PBEsol": -32.1, "RPBE": -27.1, "spread": 5.0}, "300 °C": {"r²SCAN": -21.0, "PBEsol": -21.5, "RPBE": -17.8, "spread": 3.7}, "400 °C": {"r²SCAN": -17.8, "PBEsol": -18.1, "RPBE": -15.1, "spread": 3.0}}}}, "along b": {"each carrier's activation energy at its limiting saddle, eV": {"Al vacancy": {"r²SCAN": 2.21, "PBEsol": 2.29, "RPBE": 1.93}, "Cu vacancy": {"r²SCAN": 1.98, "PBEsol": 1.97, "RPBE": 1.65}, "Al antisite with a vacancy": {"r²SCAN": 2.62, "PBEsol": 2.66, "RPBE": 2.16}, "Cu antisite with a vacancy": {"r²SCAN": 2.02, "PBEsol": 2.08, "RPBE": 1.83}, "divacancy": {"r²SCAN": 3.18, "PBEsol": 3.31, "RPBE": 2.73}, "Cu interstitial": {"r²SCAN": 3.22, "PBEsol": 3.18, "RPBE": 2.82}}, "Al": {"set mainly, in r²SCAN at 300 °C, by the": "Al antisite with a vacancy", "activation energy, eV": {"r²SCAN": 2.44, "PBEsol": 2.58, "RPBE": 2.11, "spread": "0.47 eV, or 20% of their mean size"}, "r²SCAN prefactor, cm²/s": 2.0, "r²SCAN activation volume, in atoms' volumes": 0.94, "log10 of D, in cm²/s": {"100 °C": {"r²SCAN": -31.6, "PBEsol": -32.7, "RPBE": -27.6, "spread": 5.1}, "300 °C": {"r²SCAN": -21.3, "PBEsol": -21.7, "RPBE": -18.1, "spread": 3.6}, "400 °C": {"r²SCAN": -18.1, "PBEsol": -18.3, "RPBE": -15.5, "spread": 2.8}}}, "Cu": {"set mainly, in r²SCAN at 300 °C, by the": "Cu vacancy", "activation energy, eV": {"r²SCAN": 1.97, "PBEsol": 1.97, "RPBE": 1.64, "spread": "0.33 eV, or 18% of their mean size"}, "r²SCAN prefactor, cm²/s": 0.2, "r²SCAN activation volume, in atoms' volumes": 0.85, "log10 of D, in cm²/s": {"100 °C": {"r²SCAN": -27.4, "PBEsol": -27.4, "RPBE": -23.2, "spread": 4.2}, "300 °C": {"r²SCAN": -18.1, "PBEsol": -18.1, "RPBE": -15.4, "spread": 2.7}, "400 °C": {"r²SCAN": -15.5, "PBEsol": -15.5, "RPBE": -13.3, "spread": 2.2}}}, "whole formula units": {"set mainly, in r²SCAN at 300 °C, by the": "Al antisite with a vacancy", "shares in that control, as d ln D / d ln(the carrier's rate)": {"Al vacancy": 0.24, "Al antisite with a vacancy": 0.66}, "activation energy, eV": {"r²SCAN": 2.44, "PBEsol": 2.58, "RPBE": 2.1, "spread": "0.48 eV, or 20% of their mean size"}, "r²SCAN prefactor, cm²/s": 6.0, "r²SCAN activation volume, in atoms' volumes": 0.94, "log10 of D, in cm²/s": {"100 °C": {"r²SCAN": -31.0, "PBEsol": -32.1, "RPBE": -27.0, "spread": 5.1}, "300 °C": {"r²SCAN": -20.7, "PBEsol": -21.1, "RPBE": -17.5, "spread": 3.6}, "400 °C": {"r²SCAN": -17.5, "PBEsol": -17.7, "RPBE": -14.9, "spread": 2.8}}}}, "along c": {"each carrier's activation energy at its limiting saddle, eV": {"Al vacancy": {"r²SCAN": 5.49, "PBEsol": 5.65, "RPBE": 4.72}, "Cu vacancy": {"r²SCAN": 2.04, "PBEsol": 2.09, "RPBE": 1.69}, "Al antisite with a vacancy": {"r²SCAN": 2.69, "PBEsol": 2.79, "RPBE": 2.21}, "Cu antisite with a vacancy": {"r²SCAN": 2.11, "PBEsol": 2.15, "RPBE": 1.89}, "divacancy": {"r²SCAN": 3.23, "PBEsol": 3.35, "RPBE": 2.77}, "Cu interstitial": {"r²SCAN": 3.35, "PBEsol": 3.33, "RPBE": 2.92}}, "Al": {"set mainly, in r²SCAN at 300 °C, by the": "Al antisite with a vacancy", "activation energy, eV": {"r²SCAN": 2.55, "PBEsol": 2.58, "RPBE": 2.18, "spread": "0.40 eV, or 16% of their mean size"}, "r²SCAN prefactor, cm²/s": 2.0, "r²SCAN activation volume, in atoms' volumes": 0.96, "log10 of D, in cm²/s": {"100 °C": {"r²SCAN": -32.5, "PBEsol": -33.2, "RPBE": -28.3, "spread": 4.9}, "300 °C": {"r²SCAN": -22.1, "PBEsol": -22.7, "RPBE": -18.7, "spread": 4.0}, "400 °C": {"r²SCAN": -18.8, "PBEsol": -19.2, "RPBE": -16.0, "spread": 3.2}}}, "Cu": {"set mainly, in r²SCAN at 300 °C, by the": "Cu vacancy", "activation energy, eV": {"r²SCAN": 2.03, "PBEsol": 2.09, "RPBE": 1.68, "spread": "0.41 eV, or 21% of their mean size"}, "r²SCAN prefactor, cm²/s": 0.2, "r²SCAN activation volume, in atoms' volumes": 0.88, "log10 of D, in cm²/s": {"100 °C": {"r²SCAN": -28.3, "PBEsol": -28.9, "RPBE": -23.7, "spread": 5.2}, "300 °C": {"r²SCAN": -18.6, "PBEsol": -19.1, "RPBE": -15.7, "spread": 3.4}, "400 °C": {"r²SCAN": -16.0, "PBEsol": -16.4, "RPBE": -13.5, "spread": 2.9}}}, "whole formula units": {"set mainly, in r²SCAN at 300 °C, by the": "Al antisite with a vacancy", "activation energy, eV": {"r²SCAN": 2.54, "PBEsol": 2.58, "RPBE": 2.17, "spread": "0.40 eV, or 17% of their mean size"}, "r²SCAN prefactor, cm²/s": 7.0, "r²SCAN activation volume, in atoms' volumes": 0.96, "log10 of D, in cm²/s": {"100 °C": {"r²SCAN": -31.9, "PBEsol": -32.6, "RPBE": -27.7, "spread": 4.9}, "300 °C": {"r²SCAN": -21.5, "PBEsol": -22.1, "RPBE": -18.1, "spread": 4.0}, "400 °C": {"r²SCAN": -18.2, "PBEsol": -18.6, "RPBE": -15.4, "spread": 3.2}}}}}}, "for reference, copper, calculated alike": {"set mainly, in r²SCAN at 300 °C, by the": "Cu vacancy", "activation energy, eV": {"r²SCAN": 1.96, "PBEsol": 2.07, "RPBE": 1.68, "spread": "0.39 eV, or 20% of their mean size"}, "r²SCAN prefactor, cm²/s": 0.05, "r²SCAN activation volume, in atoms' volumes": 0.83, "log10 of D, in cm²/s": {"100 °C": {"r²SCAN": -27.8, "PBEsol": -29.3, "RPBE": -24.1, "spread": 5.2}, "300 °C": {"r²SCAN": -18.6, "PBEsol": -19.5, "RPBE": -16.1, "spread": 3.4}, "400 °C": {"r²SCAN": -16.0, "PBEsol": -16.8, "RPBE": -13.9, "spread": 2.9}}}, "doubts": ["Some of these results are doubtful; see the notes after them."], "notes_on_the_results": {"doubts": ["It leaves out the Al interstitial, which could be faster.", "For the Al antisite with a vacancy: The potential's search left paths untried or unsettled that might be lower.", "For the Cu antisite with a vacancy: The potential's search left paths untried or unsettled that might be lower along c.", "For the divacancy: The potential's search left paths untried or unsettled that might be lower."]}}